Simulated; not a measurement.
{"formula": "Cs4PoS", "space_group": "P4/mmm", "property": "band gap", "method": {"name": "HSE06, without phonons or spin–orbit coupling, but for the values that name the coupling", "program": "dft", "known_error": "We have no test against measurement on compounds of Po or At, and in our tests on 56 of Tl, Pb or Bi, HSE06 without spin–orbit coupling missed the measured gap by 0.5 eV on average, and was usually too wide."}, "notes": ["The change that spin–orbit coupling makes to the gap is from HSE06 made self-consistent with it.", "In our tests on 16 gaps under 4 eV, HSE06 with the coupling was 0.2 eV narrower than measured on average, and it can be 1 eV narrower in an ionic crystal.", "The remaining notes are on the crystal's structure and ground state.", "Nearly all the compounds of Po from which the hull is built are copies of like elements' compounds, so a missing competing phase is likelier than usual."], "structure": {"cell": {"a": 5.968, "c": 8.748}, "sites": [["Cs", "4i", 0, 0.5, 0.2747], ["Po", "1a", 0, 0, 0], ["S", "1d", 0.5, 0.5, 0.5]], "relaxed_in": "r²SCAN+rVV10", "starting_structure": "a guess, made by putting other elements into another crystal's structure, with its cell estimated from like compounds, by learned potentials and a fit to DFT's volumes"}, "values": {"band_gap_eV": 2.32, "gap_type": "direct", "valence_top_at": "Γ", "conduction_bottom_at": "Γ", "least_direct_gap_eV": 2.32, "band_gap_with_spin_orbit_eV": 1.83, "least_direct_gap_with_spin_orbit_eV": 1.83}, "ground_state": {"method": "r²SCAN+rVV10", "program": "dft", "energy_above_hull_meV_per_atom": 43, "band_gap_eV": 1.77, "band_gap_with_spin_orbit_eV": 1.37, "magnetic_order": "none"}, "run_times": {"this_property": ["HSE06 single point with band energies (6 atoms, 32 k-points, bands at 1 k-point): 13 s on 16 vCPUs (Intel Xeon).", "HSE06 single point (6 atoms, 18 k-points): 11 s on 16 vCPUs (Intel Xeon).", "HSE06+SOC single point (6 atoms, 18 k-points): 95 s on 16 vCPUs (Intel Xeon).", "Together these used 32 vCPU-minutes."]}}